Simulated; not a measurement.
{"formula": "V12As7", "space_group": "P-6", "property": "magnetic ground state among collinear orders", "method": {"name": "r²SCAN", "program": "dft", "known_error": "On metals of V to Ni other than oxides and halides in our tests, it told rightly whether a magnet has a net moment or is an antiferromagnet in 82 of 96, made strong magnets' net moments 14% too large on average, and gave moments to 13 of 22 that have no magnetic order. Its competing phases and elements may have used any of our builds. Put on one zero, their energies agreed within 0.13 meV per atom in nine of ten, but about one magnetic run in fifty ended in another state."}, "notes": ["The moments are spins alone, and a site's is that within a sphere whose radius is about 0.4 of its atom's shortest bond.", "A label such as V1 counts that element's sites, in the structure's order.", "The polarisation is averaged over about 0.1 eV.", "Moments that are too large can reverse the polarisation's sign, as they do in iron.", "In our tests r²SCAN made most magnetic metals' net moments too large, a few by over half. A weak moment can be several times too large, and even a large one may not be real."], "caution": "Some of these results are doubtful; see the notes after them.", "structure": {"cell": {"a": 9.712, "c": 3.351}, "sites": [["V", "3j", 0.0097, 0.2623, 0], ["V", "3j", 0.1299, 0.6248, 0], ["V", "3k", 0.1949, 0.1947, 0.5], ["V", "3k", 0.5002, 0.1328, 0.5], ["As", "1a", 0, 0, 0], ["As", "3j", 0.4428, 0.2903, 0], ["As", "3k", 0.1717, 0.4613, 0.5]], "relaxed_in": "r²SCAN", "starting_structure": "a guess, made by putting other elements into another crystal's structure, and relaxing or resizing it with learned potentials"}, "values": {"magnetic_order": "ferrimagnetic", "kind_of_order_is_decided_in_this_method": true, "net_moment_μB_per_formula_unit": 0.55, "magnetisation_T": 0.023, "site_moments_μB": {"V1": -1.14, "V2": -0.89, "V3": 1.2, "V4": 1.12, "As1": -0.06, "As2": -0.07, "As3": 0.06}, "spin_polarisation_at_fermi_level_percent": 32, "list_of_orders": [{"order": "the ground state's order (spins opposed in all of the V1–V4 pairs at 2.64 Å, all of the V1–V3 pairs at 2.83 Å, all of the V2–V4 pairs at 2.96 Å and none of the V2–V2 pairs at 3.15 Å)", "energy_meV_per_magnetic_atom": -19.6}, {"order": "spins opposed in all of the V1–V4 pairs at 2.64 Å and half of the V1–V3 pairs at 2.83 Å (0.2 to 0.6 μB on only 2/3 of the V)", "energy_meV_per_magnetic_atom": -1.4}, {"order": "spins opposed in all of the V1–V4 pairs at 2.64 Å and none of the V1–V3 pairs at 2.83 Å (0.2 to 0.7 μB on only 7/12 of the V)", "energy_meV_per_magnetic_atom": -1.4}, {"order": "no moments", "energy_meV_per_magnetic_atom": 0}]}, "ground_state": {"method": "r²SCAN", "program": "dft", "energy_above_hull_meV_per_atom": 44}, "notes_on_the_results": {"notes": ["By their coarse meshes of k-points, the list's energies can be several meV off.", "Spins are opposed in all of the V1–V4 pairs at 2.68 Å and in all of the V1–V3 pairs at 2.77 Å.", "This is the lowest state found from 77 collinear starts. The list's distances and energies, per V, are from rougher runs with fewer k-points, on the structure relaxed from parallel spins. With the two compared states relaxed and with the full k-points, this state lies 28 meV per V below the state without moments. The list leaves out further states, from −1.4 up."]}}